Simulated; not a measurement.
{"formula": "As4Te3", "space_group": "R-3m", "property": "Bader charges", "method": {"name": "r²SCAN+rVV10, with Bader's analysis of the density", "program": "our DFT code", "known_error": "In our tests on over 100 crystals, our DFT code's and VASP's mean charges of an element differed by 0.01 e in the median, and by about 0.3 e at most, in perchlorates, where our DFT code's match a calculation with all the electrons."}, "notes": ["Sites are numbered by element in the order of the structure's list, and are given only where an element's atoms differ by 0.05 e or more.", "A Bader charge is not an oxidation state: in a salt it's usually smaller, and in an alloy it also counts how the atoms share the space.", "Our own script averages the atoms' charges, and gives any maximum of the density on a bond between two like atoms of a non-metal or metalloid to those atoms.", "Electrons between the atoms, as in an electride, count as an atom's unless the density has a maximum there.", "The values leave out spin–orbit coupling."], "structure": {"cell": {"a": 3.972, "c": 79.971}, "sites": [["As", "6c", 0, 0, 0.0282], ["As", "6c", 0, 0, 0.2538], ["As", "6c", 0, 0, 0.3203], ["As", "6c", 0, 0, 0.4599], ["Te", "6c", 0, 0, 0.1031], ["Te", "6c", 0, 0, 0.1866], ["Te", "6c", 0, 0, 0.3927]], "relaxed_in": "r²SCAN+rVV10", "starting_structure": "a guess, made by putting other elements into another crystal's structure, and relaxing or resizing it with learned potentials"}, "values": {"mean_charges_e": {"As": 0.08, "Te": -0.11}, "charges_of_unlike_sites_e": {"As1": -0.02, "As2": 0.17, "As3": -0.01, "As4": 0.19, "Te1": -0.19, "Te2": -0.1, "Te3": -0.05}, "mean_basin_volumes_Å3": {"As": 21.8, "Te": 31.7}}, "ground_state": {"method": "r²SCAN+rVV10", "program": "our DFT code", "energy_above_hull_meV_per_atom": 42, "magnetic_order": "none"}, "run_times": {"this_property": ["Our DFT code, r²SCAN+rVV10 single point with Bader charges (14 atoms, 361 k-points): 21 s on 16 vCPUs (AMD EPYC)."]}}